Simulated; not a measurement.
{"reaction": "NbBr5 + Si2H6 → Nb(SiH3)Br4 + SiH3Br", "what": "Silylation in the gas: Br on Nb changes places with SiH3 on the Si of Si2H6.", "about": "One reaction of two uncharged molecules in the gas. The first is a precursor for atomic layer or chemical vapour deposition, a fragment of one or the product of its earlier exchanges, and the other a co-reactant, etchant, by-product or radical that it may meet. Such reactions run where doses overlap, and are only analogues of those on a surface. The reaction was listed by rule, so the same pair may react faster in another way, and its molecules may never have been made. Each is taken as a monomer, though some, such as BH3 and many of Al's, dimerise. Formulas show which atoms are joined, and no multiple bonds.", "method": {"program": "PySCF 2.15.1, in Gaussian basis sets with density fitting. Elements beyond Kr have scalar-relativistic core potentials, and lighter ones no relativity.", "search": "The learned potential OrbMol-v2 searched each molecule's shapes, conformers and spins. It sought the path from random guesses with the bonds half made, and by drawing the free molecules together, and followed each saddle down on both sides. Isomers of one complex are taken to interconvert freely.", "structures": "The lowest few forms of each molecule and the lowest path's saddles were relaxed in ωB97X-D3(BJ), in def2-TZVP with def2-SVP on C and H. So were that path's intermediates, and the reactants' complex and the deepest one where the potential binds them by over 34 kJ/mol, in one whole spin. That functional also gave the harmonic vibrations (by finite differences), the dipoles, the Mayer bond orders and the Hirshfeld charges, whose free atoms are spherical, spin-restricted Hartree–Fock ones.", "energies": "Single points on those structures in def2-TZVPD, with no counterpoise correction. ωB97M-V is the main method, and each molecule has the spin that is lowest in it. Open shells are unrestricted, and so is a singlet saddle, pair's complex or molecule with a partly filled d shell, where ωB97X-D3(BJ) finds that lower. Those states were tested for stability only in that functional, from which the others start. The d⁰ molecules of Cr, Ru and Os were tested too, unless a doubt says otherwise, but are taken as open shells only where all four functionals prefer that by 8 kJ/mol or more, since exact exchange favours it. Other singlet molecules are restricted and untested. r²SCAN has no exact exchange, and usually puts barriers too low. Spin–orbit coupling is left out, but for the levels of free O, OH and halogen atoms, which are from separate first-order PBE0 runs in our DFT code.", "CCSD(T)": "On restricted Hartree–Fock orbitals with a frozen core, in def2-TZVPP, plus MP2's change on going to def2-QZVPP. It isn't extrapolated to a complete basis. Transition metals' outer s and p shells, and the d shells of Ga to Br and In to I, are correlated in these valence bases with no counterpoise correction, which overbinds their saddles and complexes (by up to 26 kJ/mol, or 39%, in a few tests in MP2).", "thermal_terms": "Ideal gases at 1 bar, of rigid rotors with unscaled harmonic vibrations, each in one conformer. The entropy of modes under about 100 cm⁻¹ is damped by Grimme's formula. All the methods share these terms."}, "known_errors": ["Against measurements on small molecules, ωB97M-V missed three of our five marks. Its reaction enthalpies are off by 7 kJ/mol on average (8%) in 27 cases with no transition metal, which passed, and by 20 (24%) in 14 with one, which missed. Its 16 rates of abstraction are off threefold on average, which passed. Its 12 other rates are off twentyfold, and their changes between like cases by 106%, which missed. The worst are its only two of transition metals: Ti(NMe2)4 with NH3 is ten million times too slow, for no known reason, and Fe(CO)4 with H2, which changes spin, 20,000 times too fast. Its 20 activation energies are off by 7 kJ/mol (42%), which missed. In that order CCSD(T), which lacks that Ti case, is off by 6%, 16%, elevenfold, eightfold and 21%. Four more cases have no calculated rate. Nearly all the rates are of silanes and germanes, and none is of Mo, W, Ru, Rh or Ir, nor of an exchange between centres, a silylation, an addition to an oxo or a transfer of O.", "In 47 random cases with a rate, most of them small, a separate search from other random starts gave one over ten times higher in 1 (2%), by 300,000 times, and over ten times lower in 2.", "DFT refines only the potential's lowest saddle for a stage, unless that fails. "], "molecules": {"NbBr5": {"spin": "singlet", "reacting_bonds": ["Nb–Br 2.45 Å, order 1.16"], "charges_e": ["Nb +0.61"], "dipole_D": 0.01, "symmetry_number": 6}, "Si2H6": {"spin": "singlet", "reacting_bonds": ["Si–Si 2.33 Å, order 0.95"], "charges_e": ["Si +0.20"], "dipole_D": 0.0, "symmetry_number": 6}, "Nb(SiH3)Br4": {"spin": "singlet", "reacting_bonds": ["Nb–Si 2.60 Å, order 0.94"], "charges_e": ["Nb +0.53"], "dipole_D": 0.45, "symmetry_number": 2}, "SiH3Br": {"spin": "singlet", "reacting_bonds": ["Si–Br 2.21 Å, order 1.13"], "charges_e": ["Si +0.31"], "dipole_D": 1.37, "symmetry_number": 3}}, "reaction_enthalpy_at_298_K_kJ_mol": {"ωB97M-V": -11.3, "PW6B95-D3(BJ)": 5.2, "PBE0-D3(BJ)": 6.8, "r²SCAN-D4": 19.7, "CCSD(T)": 1.0, "range": "31.0 kJ/mol, 352% of their mean size", "signs": "differ"}, "of_which_zero_point_kJ_mol": 3.5, "reaction_entropy_at_298_K_J_mol_K": 9.1, "ωB97M-V_reaction_free_energy_at_1_bar_kJ_mol": {"100 °C": -14.6, "200 °C": -15.1, "300 °C": -15.6, "400 °C": -16.1}, "paths": [{"whole_spin": "singlet", "tries": 192, "path": "The lowest found, which DFT didn't confirm whole, so it has no rate. A lower one may exist.", "stages": [{"no_saddle_in_DFT": "The potential has one between the reactants' complex and the products' complex. DFT converged one from it, but its descents didn't reach those minima.", "electronic_energy_of_the_potentials_saddle_over_the_free_reactants_kJ_mol": {"ωB97M-V": 113.7, "PW6B95-D3(BJ)": 91.8, "PBE0-D3(BJ)": 96.1, "r²SCAN-D4": 107.4, "range": "21.9 kJ/mol, 21% of their mean size", "signs": "agree"}}]}], "run_times": ["search over shapes, conformers and spins, with the learned potential OrbMol-v2, 4 runs (5 to 9 atoms): 15 to 24 s each on 4 vCPUs (AMD EPYC, Intel Xeon).", "ωB97X-D3(BJ) relaxations and vibrations, and single points in four functionals, in PySCF, 2 runs (6 to 9 atoms): 945 to 955 s each on 8 vCPUs (AMD EPYC).", "ωB97X-D3(BJ) relaxations and vibrations, and single points in four functionals, in PySCF, 2 runs (5 to 8 atoms): 60 s each on 4 vCPUs (AMD EPYC).", "search for a reaction's path, with the learned potential OrbMol-v2, 2 runs (14 atoms): 272 to 575 s each on 16 vCPUs (AMD EPYC).", "ωB97X-D3(BJ) saddle search and vibrations, and single points in four functionals, in PySCF (14 atoms): 17,787 s on 16 vCPUs (AMD EPYC).", "CCSD(T) in a triple-zeta basis, and MP2 in that and a quadruple-zeta one, in PySCF, 2 runs (6 to 9 atoms): 1,318 to 1,935 s each on 32 vCPUs (AMD EPYC).", "CCSD(T) in a triple-zeta basis, and MP2 in that and a quadruple-zeta one, in PySCF, 2 runs (5 to 8 atoms): 31 to 59 s each on 4 vCPUs (AMD EPYC)."]}